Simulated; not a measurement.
{"material": "F-43m SiC(110) on F-43m TbNiSb(110)", "family": "junctions of semiconductors and insulators", "design": {"substrate": "TbNiSb", "film": "SiC", "fit": 1}, "method": "One abrupt interface between two stoichiometric slabs in vacuum, at 0 K, with the film strained to the substrate. Indices are on the axes of each space group's standard setting. Each crystal was relaxed beforehand in r²SCAN+rVV10 in VASP. The learned potential PET-MAD ranked its faces and endings, and with D3 chose the arrangement, and but for magnetic metals and some other magnets set the film's thinning and inner displacements and each slab's far face, which DFT holds as they are. r²SCAN+rVV10 in our DFT code (PAW, 480 eV, dipole correction) relaxed up to 6 Å on each side of the interface, and the same atoms of each slab alone, for up to three pairs of endings. The values are those of the pair with the highest work of separation less the cost of its two cuts, which is the potential's less what the bare slabs gain in DFT. Band edges are those of the unstrained bulk crystals in HSE06, plus any spin–orbit shift from r²SCAN in VASP, lined up by the atoms' potentials in each slab's middle, and followed to the interface along any field there.", "check_against_measurements": {"summary": "The valence offsets were compared with published measurements on 103 pairs, whatever face was measured, and the conduction offsets on 40, many of them derived from measured gaps. They were 0.91 and 0.93 eV off (root mean square). Half of the valence offsets were within 0.38 eV, but 19 missed by over 1 eV, and the worst by 3.9 eV. Sorted afterwards, those with a face that is said to be made neutral by a partly filled plane, or with a warning of a field, did no better than predicting no change, and those with a gap of over 6 eV were about 1.2 eV off. The work and the dipole are unchecked. About a fifth of the library was added after this comparison: most of its magnets, ordered alloys and semimetals, every crystal of over 24 atoms, and those with Pr, Nd or a noble gas.", "properties": {"valence offset": {"bar": "missed, with a mean error in a change of 0.92 eV, against a bar of 0.35 and 1.76 for predicting no change", "least_change_taken_as_resolved": "0.95 eV"}, "conduction offset": {"bar": "missed, with a mean error in a change of 0.70 eV, against a bar of 0.35 and 1.42 for predicting no change", "least_change_taken_as_resolved": "0.95 eV"}}}, "known_limit": "Where our DFT code holds a lanthanide's 4f shell in the core, it uses pslibrary's PAW files with an added f projector. That projector was set by agreement with VASP, so a repeat in VASP isn't wholly independent. Our DFT code often warns that a k-mesh, which is shifted off Γ, lacks the crystal's symmetry. For 107 bulk crystals with that warning, the HSE06 gaps were within 0.1 eV of VASP's. Its effect on the slabs is untested.", "warnings": ["The 4f electrons of Tb are held in the core, as for a trivalent atom, by pslibrary's PAW files with an added f projector that was set by agreement with VASP.", "Nothing tests how far the two crystals would react in time, or whether this interface could be grown. Other faces, endings or oxygen contents can give very different values."], "caution": "Some of these results are doubtful; see the notes after them.", "substrate": {"formula": "TbNiSb", "space_group": "F-43m", "lattice_lengths_A": [6.316, 6.316, 6.316], "face": "(110)", "cells_in_the_ending": 1, "outer_planes_before_relaxing": "TbNiSb, TbNiSb at 2.2 Å", "on_the_relaxed_bare_face": "each element's outermost atom lies at a depth of 0.0 Å for Sb, 0.1 Å for Tb and 0.3 Å for Ni", "hse06_gap_eV": 0.45, "r2scan_rvv10_gap_without_spin_orbit_coupling_eV": 0.43, "spin_orbit_coupling_included": true, "bare_ionisation_energy_eV": 3.85, "bare_electron_affinity_eV": 3.4}, "film": {"formula": "SiC", "space_group": "F-43m", "lattice_lengths_A": [4.35, 4.35, 4.35], "face": "(110)", "cells_in_the_ending": 1, "outer_planes_before_relaxing": "SiC, SiC at 1.5 Å", "on_the_relaxed_bare_face": "each element's outermost atom lies at a depth of 0.0 Å for C and 0.2 Å for Si", "note": "The lattice lengths are the unstrained crystal's, and the bare levels the strained film's.", "hse06_gap_eV": 2.22, "r2scan_rvv10_gap_without_spin_orbit_coupling_eV": 1.68, "spin_orbit_coupling_included": false, "bare_ionisation_energy_eV": 6.91, "bare_electron_affinity_eV": 4.68}, "fit": "2 cells of SiC(110) on 1 of TbNiSb(110), with [001] along [1-10], in 28.2 Å² and 78 atoms; the film is strained by +2.7% and +2.7% in the plane and −0.7% along its normal", "values": {"valence_offset_eV": -1.65, "conduction_offset_eV": 0.12, "work_of_separation_J_per_m2": 2.6, "shortest_distance_across_A": 2.02, "interface_dipole_eV": 1.41, "alignment": "between types I and II, as the two conduction edges are nearly level"}, "standard_errors": {}, "definitions": {"valence_offset_eV": "The film's valence edge less the substrate's.", "conduction_offset_eV": "The film's conduction edge less the substrate's.", "work_of_separation_J_per_m2": "The energy to part the interface into two relaxed slabs, with the film still strained.", "shortest_distance_across_A": "The shortest distance between an atom of the substrate and one of the film.", "interface_dipole_eV": "How far joining raises the film's levels against the substrate's, from where a common vacuum level puts them."}, "search": ["the learned potential PET-MAD, with D3's dispersion, relaxed 32 placings, and has a work of separation of 2.63 J/m² for this one", "TbNiSb ends, before relaxing and in one cell of its face, in TbNiSb, TbNiSb at 2.2 Å", "SiC ends, before relaxing and in one cell of its face, in SiC, SiC at 1.5 Å", "the potential has no spin, and was given Y in place of Tb"], "other_endings": [], "bonding": "shortest distance across 2.02 Å (C–Ni, the film's atom first); contacts within 1.17 times their covalent radii and 0.7 Å of both atoms' shortest: C–Ni 3.5 per nm² at 2.02 Å, Si–Ni 7.1 per nm² at 2.37–2.69 Å, C–Tb 3.5 per nm² at 2.48 Å, Si–Sb 3.5 per nm² at 2.80 Å, Si–Tb 7.1 per nm² at 2.91–3.04 Å", "structure": {"cell_A": [[4.466, 0.0, 0.0], [0.0, 6.316, 0.0], [0.0, 0.0, 51.84]], "symbols": "Tb Ni Sb Tb Ni Sb Tb Ni Sb Tb Ni Sb Tb Ni Sb Tb Ni Sb Tb Ni Sb Tb Ni Sb Tb Ni Sb Tb Ni Sb Si C Si C Si C Si C Si C Si C Si C Si C Si C Si C Si C Si C Si C Si C Si C Si C Si C Si C Si C Si C Si C Si C Si C Si C", "substrate_atoms": 30, "positions_from_the_learned_potential_A": [[2.23, 3.2, 6.58], [4.46, 1.51, 6.77], [2.23, 0.06, 6.52], [0.0, 6.31, 8.83], [2.23, 4.71, 8.82], [4.46, 3.17, 8.81], [2.23, 3.16, 11.05], [0.0, 1.58, 11.05], [2.23, 0.0, 11.05], [0.0, 0.0, 13.29], [2.23, 4.74, 13.29], [0.0, 3.16, 13.29], [2.23, 3.16, 15.52], [0.0, 1.58, 15.52], [2.23, 0.0, 15.52], [0.0, 0.0, 17.75], [2.23, 4.74, 17.75], [0.0, 3.16, 17.75], [2.23, 3.16, 19.99], [0.0, 1.58, 19.99], [2.23, 0.0, 19.99], [0.01, 6.31, 22.23], [2.24, 4.75, 22.2], [4.46, 3.15, 22.18], [2.2, 3.17, 24.37], [4.45, 1.57, 24.43], [2.28, 0.01, 24.51], [0.28, 0.25, 26.86], [2.27, 4.72, 26.82], [4.42, 3.33, 26.48], [0.31, 4.51, 45.11], [3.97, 2.93, 45.32], [2.77, 2.93, 43.91], [1.7, 4.51, 43.88], [0.53, 4.51, 42.31], [3.89, 2.93, 42.33], [2.77, 2.93, 40.8], [1.67, 4.51, 40.8], [0.53, 4.51, 39.28], [3.89, 2.93, 39.28], [2.77, 2.93, 37.75], [1.66, 4.51, 37.75], [0.53, 4.51, 36.22], [3.89, 2.93, 36.22], [2.77, 2.93, 34.69], [1.66, 4.51, 34.69], [0.53, 4.51, 33.17], [3.9, 2.94, 33.17], [2.76, 2.93, 31.65], [1.66, 4.51, 31.64], [0.51, 4.5, 30.12], [3.9, 2.92, 30.12], [2.7, 2.91, 28.65], [1.7, 4.5, 28.72], [0.31, 1.35, 45.11], [3.97, 6.09, 45.32], [2.77, 6.09, 43.91], [1.7, 1.35, 43.88], [0.53, 1.35, 42.31], [3.89, 6.09, 42.33], [2.77, 6.09, 40.8], [1.67, 1.36, 40.8], [0.53, 1.36, 39.28], [3.89, 6.09, 39.28], [2.77, 6.09, 37.75], [1.66, 1.36, 37.75], [0.53, 1.36, 36.22], [3.89, 6.09, 36.22], [2.77, 6.09, 34.69], [1.66, 1.36, 34.69], [0.53, 1.36, 33.17], [3.9, 6.09, 33.16], [2.77, 6.09, 31.65], [1.66, 1.36, 31.65], [0.56, 1.37, 30.11], [3.95, 6.1, 30.11], [2.63, 6.07, 28.77], [1.69, 1.34, 28.61]], "relaxed_positions_A": [[2.23, 3.2, 6.58], [4.46, 1.51, 6.77], [2.23, 0.06, 6.52], [0.0, 6.31, 8.83], [2.23, 4.71, 8.82], [4.46, 3.17, 8.81], [2.23, 3.16, 11.05], [0.0, 1.58, 11.05], [2.23, 0.0, 11.05], [0.0, 0.0, 13.29], [2.23, 4.74, 13.29], [0.0, 3.16, 13.29], [2.23, 3.16, 15.52], [0.0, 1.58, 15.52], [2.23, 0.0, 15.52], [0.0, 0.0, 17.75], [2.23, 4.74, 17.75], [0.0, 3.16, 17.75], [2.23, 3.16, 19.99], [0.0, 1.58, 19.99], [2.23, 0.0, 19.99], [0.01, 6.32, 22.23], [2.24, 4.76, 22.21], [4.45, 3.16, 22.19], [2.2, 3.17, 24.38], [4.46, 1.57, 24.43], [2.28, 0.02, 24.51], [0.3, 0.3, 26.88], [2.24, 4.75, 26.81], [4.41, 3.35, 26.49], [0.31, 4.49, 45.14], [3.97, 2.91, 45.35], [2.77, 2.91, 43.94], [1.7, 4.48, 43.92], [0.53, 4.49, 42.34], [3.89, 2.91, 42.36], [2.77, 2.91, 40.84], [1.67, 4.49, 40.84], [0.54, 4.49, 39.31], [3.9, 2.91, 39.31], [2.77, 2.91, 37.78], [1.66, 4.49, 37.78], [0.54, 4.49, 36.25], [3.9, 2.91, 36.25], [2.77, 2.91, 34.73], [1.66, 4.49, 34.73], [0.54, 4.49, 33.19], [3.9, 2.91, 33.2], [2.77, 2.91, 31.67], [1.66, 4.48, 31.66], [0.51, 4.47, 30.13], [3.9, 2.9, 30.15], [2.72, 2.88, 28.68], [1.71, 4.46, 28.73], [0.31, 1.33, 45.14], [3.97, 6.06, 45.35], [2.77, 6.06, 43.94], [1.7, 1.33, 43.92], [0.53, 1.33, 42.34], [3.89, 6.07, 42.36], [2.77, 6.07, 40.84], [1.67, 1.33, 40.84], [0.54, 1.33, 39.31], [3.9, 6.07, 39.31], [2.77, 6.07, 37.78], [1.66, 1.33, 37.78], [0.54, 1.33, 36.25], [3.9, 6.07, 36.25], [2.77, 6.07, 34.73], [1.66, 1.33, 34.73], [0.54, 1.33, 33.2], [3.9, 6.07, 33.19], [2.76, 6.07, 31.67], [1.66, 1.33, 31.68], [0.56, 1.35, 30.13], [3.94, 6.07, 30.12], [2.63, 6.04, 28.76], [1.69, 1.32, 28.65]], "largest_force_eV_per_A": 0.023}, "notes_on_the_results": {"warnings": ["Alone, the slab of SiC has states deep in its gap, as a face that isn't fully reconstructed does. Its bare levels, the dipole and the work may therefore be far from a real surface's, and so may the line-up where the crystals hardly bond."]}, "run_times": ["structure search with the learned potential PET-MAD and D3 (78 atoms): 216 s on 16 vCPUs (AMD EPYC).", "r²SCAN+rVV10 potentials and edges of a bulk crystal in our DFT code, 2 runs (2 to 3 atoms): 6 s each on 16 vCPUs (AMD EPYC, Intel Xeon).", "HSE06 band edges of a bulk crystal in our DFT code (3 atoms): 18 s on 16 vCPUs (AMD EPYC).", "HSE06 band edges of a bulk crystal in our DFT code (2 atoms): 8 s on 16 vCPUs (Intel Xeon).", "r²SCAN+rVV10 relaxation of a slab in our DFT code, 3 runs (30 to 78 atoms): 48 to 164 s each on 16 vCPUs (AMD EPYC, Intel Xeon).", "r²SCAN+rVV10 single point of a slab in our DFT code, 3 runs (30 to 78 atoms): 31 to 124 s each on 16 vCPUs (AMD EPYC, Intel Xeon)."]}